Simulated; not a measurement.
{"series": "Local modes of B_Si–C_O in α-quartz SiO₂, by charge", "what_changes": "the charge", "about": "These values are gathered from the members' own records, and the series may have further members that aren't given here. A pair of members is compared in the methods that have both. The methods disagree on it if two put it in opposite orders, each by more than any stated margin, and it's otherwise too close to tell if one is within that margin. Signs are counted likewise. A percentage is null where the mean size is within the margin. Agreement between methods doesn't show that they're right.", "quantities": [{"quantity": "the harmonic wavenumber of the highest local vibrational mode of the defect's light atoms and their neighbours, in cm⁻¹", "methods_and_checks": ["Plane-wave PAW DFT in VASP, by finite displacements, in cells of 64 to 224 sites. Each method relaxes the defect itself, on one fixed lattice. A mode counts as local only outside the host's phonon bands, so a defect with none may still vibrate faster than one whose mode lies in a gap between them. Another method's value is for the mode that is highest in r²SCAN, though it may not be that method's own highest. It's r²SCAN's value times their ratio, which may be from a smaller cell or fewer k-points. A small v is a vacancy. For modes of heavier atoms, r²SCAN passed a check against 45 measured lines in semiconductors, with none in an oxide. It found no mode for one. Its harmonic values of the rest were 2.0% off on average and 9% at worst, and its changes between defects in one host were 8% off, with the right sign in 269 of the 270 that were over 3%. HSE06 was about 2% off, and PBEsol and RPBE 3 to 4% too low."], "members": [{"member": "0", "note": "In r²SCAN it lies 12% above the host's phonon bands. The light atom with the largest share is B (52%), which is nearest to O at 1.35 Å and O at 1.36 Å.", "r²SCAN": 1371.0, "HSE06": 1403.0, "PBEsol": 1356.0, "RPBE": 1335.0}, {"member": "+1", "note": "In r²SCAN it lies 21% above the host's phonon bands. The light atom with the largest share is C (52%), which is nearest to O at 1.28 Å and B at 1.60 Å.", "r²SCAN": 1488.0, "HSE06": 1563.0, "PBEsol": 1481.0, "RPBE": 1451.0}], "agreement": {"margin": 10.0, "all methods": {"on_each_member's_sign": {"agree": 2, "disagree": 0}, "on_each_pair's_order": {"agree": 1, "disagree": 0}}, "HSE06 against r²SCAN": {"on_each_member's_sign": {"agree": 2, "disagree": 0}, "on_each_pair's_order": {"agree": 1, "disagree": 0}, "mean_difference": 53.5, "mean_absolute_difference_as_percent_of_the_mean_size": 3.7, "mean_absolute_difference_in_changes_between_members_as_percent_of_their_mean_size": 36.8}, "PBEsol against r²SCAN": {"on_each_member's_sign": {"agree": 2, "disagree": 0}, "on_each_pair's_order": {"agree": 1, "disagree": 0}, "mean_difference": -11.0, "mean_absolute_difference_as_percent_of_the_mean_size": 0.8, "mean_absolute_difference_in_changes_between_members_as_percent_of_their_mean_size": 6.8}, "RPBE against r²SCAN": {"on_each_member's_sign": {"agree": 2, "disagree": 0}, "on_each_pair's_order": {"agree": 1, "disagree": 0}, "mean_difference": -36.5, "mean_absolute_difference_as_percent_of_the_mean_size": 2.6, "mean_absolute_difference_in_changes_between_members_as_percent_of_their_mean_size": 0.9}}}]}